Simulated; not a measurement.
{"reaction": "Nb((CH3)3CN)(N(CH3)2)3 + H2O → Nb((CH3)3CNH)(N(CH3)2)3(OH)", "what": "Addition in the gas: the H–OH bond of H2O adds across Nb=(CH3)3CN, with OH going to Nb.", "abbreviations": {"(CH3)3CN": "tert-butylimido, bound by N"}, "about": "One reaction of two uncharged molecules in the gas. The first is a precursor for atomic layer or chemical vapour deposition, a fragment of one or the product of its earlier exchanges, and the other a co-reactant, etchant, by-product or radical that it may meet. Such reactions run where doses overlap, and are only analogues of those on a surface. The reaction was listed by rule, so the same pair may react faster in another way, and its molecules may never have been made. Each is taken as a monomer, though some, such as BH3 and many of Al's, dimerise. Formulas show which atoms are joined, and no multiple bonds.", "method": {"program": "PySCF 2.15.1, in Gaussian basis sets with density fitting. Elements beyond Kr have scalar-relativistic core potentials, and lighter ones no relativity.", "search": "The learned potential OrbMol-v2 searched each molecule's shapes, conformers and spins. It sought the path from random guesses with the bonds half made, and by drawing the free molecules together, and followed each saddle down on both sides. Isomers of one complex are taken to interconvert freely.", "structures": "The lowest few forms of each molecule and the lowest path's saddles were relaxed in ωB97X-D3(BJ), in def2-TZVP with def2-SVP on C and H. So were that path's intermediates, and the reactants' complex and the deepest one where the potential binds them by over 34 kJ/mol, in one whole spin. That functional also gave the harmonic vibrations (by finite differences), the dipoles, the Mayer bond orders and the Hirshfeld charges, whose free atoms are spherical, spin-restricted Hartree–Fock ones.", "energies": "Single points on those structures in def2-TZVPD, with no counterpoise correction. ωB97M-V is the main method, and each molecule has the spin that is lowest in it. Open shells are unrestricted, and so is a singlet saddle, pair's complex or molecule with a partly filled d shell, where ωB97X-D3(BJ) finds that lower. Those states were tested for stability only in that functional, from which the others start. The d⁰ molecules of Cr, Ru and Os were tested too, unless a doubt says otherwise, but are taken as open shells only where all four functionals prefer that by 8 kJ/mol or more, since exact exchange favours it. Other singlet molecules are restricted and untested. r²SCAN has no exact exchange, and usually puts barriers too low. Spin–orbit coupling is left out, but for the levels of free O, OH and halogen atoms, which are from separate first-order PBE0 runs in our DFT code.", "thermal_terms": "Ideal gases at 1 bar, of rigid rotors with unscaled harmonic vibrations, each in one conformer. The entropy of modes under about 100 cm⁻¹ is damped by Grimme's formula. All the methods share these terms.", "rates": "Transition-state theory from the free reactants over each saddle, with Eckart's tunnelling. That is in series with their meeting, as hard spheres 5 Å across, and with the products' parting, by detailed balance with such a meeting (or for a single product, with its falling apart at kT/h). They're forward rates, in the limit of high pressure, with any complex in a steady state. An error of 10 kJ/mol changes one eightfold at 300 °C. The shared entropies' error can be tenfold too, and isn't in the spread."}, "known_errors": ["Against measurements on small molecules, ωB97M-V missed three of our five marks. Its reaction enthalpies are off by 7 kJ/mol on average (8%) in 27 cases with no transition metal, which passed, and by 20 (24%) in 14 with one, which missed. Its 16 rates of abstraction are off threefold on average, which passed. Its 12 other rates are off twentyfold, and their changes between like cases by 106%, which missed. The worst are its only two of transition metals: Ti(NMe2)4 with NH3 is ten million times too slow, for no known reason, and Fe(CO)4 with H2, which changes spin, 20,000 times too fast. Its 20 activation energies are off by 7 kJ/mol (42%), which missed. In that order CCSD(T), which lacks that Ti case, is off by 6%, 16%, elevenfold, eightfold and 21%. Four more cases have no calculated rate. Nearly all the rates are of silanes and germanes, and none is of Mo, W, Ru, Rh or Ir, nor of an exchange between centres, a silylation, an addition to an oxo or a transfer of O.", "In 47 random cases with a rate, most of them small, a separate search from other random starts gave one over ten times higher in 1 (2%), by 300,000 times, and over ten times lower in 2.", "DFT refines only the potential's lowest saddle for a stage, unless that fails. "], "molecules": {"Nb((CH3)3CN)(N(CH3)2)3": {"spin": "singlet", "charges_e": ["Nb +0.78"], "dipole_D": 0.88, "symmetry_number": 3}, "H2O": {"spin": "singlet", "reacting_bonds": ["H–O 0.96 Å, order 1.00"], "dipole_D": 2.05, "symmetry_number": 2}, "Nb((CH3)3CNH)(N(CH3)2)3(OH)": {"spin": "singlet", "reacting_bonds": ["Nb–O 1.97 Å, order 1.01", "H–N 1.02 Å, order 0.92"], "charges_e": ["Nb +0.87"], "dipole_D": 1.93, "symmetry_number": 1}}, "the_parted_bond_in_the_product": "H–O 4.04 Å, order 0.00", "reaction_enthalpy_at_298_K_kJ_mol": {"ωB97M-V": -58.8, "PW6B95-D3(BJ)": -52.9, "PBE0-D3(BJ)": -53.9, "r²SCAN-D4": -71.2, "range": "18.3 kJ/mol, 31% of their mean size", "signs": "agree"}, "of_which_zero_point_kJ_mol": 11.7, "reaction_entropy_at_298_K_J_mol_K": -155.9, "ωB97M-V_reaction_free_energy_at_1_bar_kJ_mol": {"100 °C": -0.7, "200 °C": 14.6, "300 °C": 29.7, "400 °C": 44.6}, "paths": [{"whole_spin": "singlet", "tries": 224, "path": "The lowest found. A lower one may exist.", "stages": [{"saddle_between": "the reactants' complex and the product, by descents on the potential, whose saddle is like this one", "imaginary_mode_cm-1": "1369i", "enthalpy_over_the_free_reactants_at_298_K_kJ_mol": {"ωB97M-V": 27.0, "PW6B95-D3(BJ)": 32.5, "PBE0-D3(BJ)": 23.6, "r²SCAN-D4": 9.8, "range": "22.7 kJ/mol, 98% of their mean size", "signs": "agree"}, "of_which_zero_point_kJ_mol": -1.6, "entropy_at_298_K_J_mol_K": -150.3, "parting": ["H–O 1.24 Å, order 0.48"], "forming": ["Nb–O 2.36 Å, order 0.58", "H–N 1.27 Å, order 0.38"], "other_bonds_between_the_two": ["Nb–H 2.14 Å, order 0.15"], "charge_on_the_first_reactants_atoms_e": 0.15, "structure_Å": "Nb 0.00 0.00 0.00; C -0.01 2.95 -2.11; H 0.18 3.81 -2.77; H 0.20 3.25 -1.08; H -1.07 2.69 -2.18; C 0.87 1.75 -2.51; C 0.57 1.36 -3.97; H -0.49 1.09 -4.08; H 1.18 0.49 -4.26; H 0.80 2.19 -4.66; C 2.35 2.11 -2.35; H 2.56 2.39 -1.31; H 2.63 2.96 -3.00; H 2.98 1.25 -2.62; N 0.57 0.62 -1.66; C -2.38 -1.36 1.16; H -3.40 -0.94 1.26; H -1.81 -1.03 2.04; H -2.47 -2.47 1.21; N -1.75 -0.93 -0.06; C -2.47 -1.34 -1.25; H -1.95 -0.99 -2.15; H -2.57 -2.44 -1.31; H -3.50 -0.92 -1.26; C 1.21 -0.74 2.65; H 0.18 -0.47 2.92; H 1.36 -1.81 2.90; H 1.88 -0.14 3.29; N 1.46 -0.49 1.24; C 2.82 -0.78 0.85; H 2.97 -0.58 -0.22; H 3.54 -0.16 1.42; H 3.07 -1.84 1.03; C -1.95 2.17 0.90; H -2.39 2.33 1.91; H -2.62 1.50 0.34; H -1.95 3.16 0.39; N -0.62 1.61 0.99; C 0.27 2.48 1.75; H 0.36 3.48 1.28; H -0.12 2.64 2.78; H 1.27 2.05 1.83; O 0.87 -1.73 -1.34; H 0.84 -0.61 -1.88; H 0.24 -2.36 -1.71"}]}], "rates": {"°C": [100, 200, 300, 400], "log10_rate_constant_cm3_per_molecule_and_s": {"ωB97M-V": [-17.5, -16.7, -16.1, -15.6], "PW6B95-D3(BJ)": [-18.2, -17.3, -16.6, -16.1], "PBE0-D3(BJ)": [-17.0, -16.3, -15.8, -15.4], "r²SCAN-D4": [-15.2, -14.8, -14.6, -14.3], "range": [3.0, 2.5, 2.0, 1.8]}, "ωB97M-V_log10_chance_per_collision": [-8.2, -7.5, -6.9, -6.5], "ωB97M-V_limited_at_300_°C_by": "a saddle", "ωB97M-V_tunnelling_factor_at_the_highest_saddle": [3.6, 2.2, 1.7, 1.5]}, "doubts": ["A single product has to lose its energy in collisions, so at a reactor's low pressure the rate can be far lower, or the product may fall apart in another way."], "run_times": ["search over shapes, conformers and spins, with the learned potential OrbMol-v2, 2 runs (42 to 45 atoms): 233 to 491 s each on 16 vCPUs (AMD EPYC).", "ωB97X-D3(BJ) relaxations and vibrations, and single points in four functionals, in PySCF, 2 runs (42 to 45 atoms): 8,097 to 8,562 s each on 32 vCPUs (AMD EPYC).", "search over shapes, conformers and spins, with the learned potential OrbMol-v2 (3 atoms): 13 s on 4 vCPUs (Intel Xeon).", "ωB97X-D3(BJ) relaxations and vibrations, and single points in four functionals, in PySCF (3 atoms): 18 s on 4 vCPUs (AMD EPYC).", "search for a reaction's path, with the learned potential OrbMol-v2 (45 atoms): 1,489 s on 16 vCPUs (Intel Xeon).", "ωB97X-D3(BJ) saddle search and vibrations, and single points in four functionals, in PySCF (45 atoms): 6,591 s on 32 vCPUs (AMD EPYC).", "search for a reaction's path, with the learned potential OrbMol-v2 (45 atoms): 1,777 s on 32 vCPUs (AMD EPYC)."]}